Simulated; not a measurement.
{"formula": "SrV2O6", "space_group": "C222", "property": "Bader charges", "method": {"name": "r²SCAN, with Bader's analysis of the density", "program": "our DFT code", "known_error": "In our tests on over 100 crystals, our DFT code's and VASP's mean charges of an element differed by 0.01 e in the median, and by about 0.3 e at most, in perchlorates, where our DFT code's match a calculation with all the electrons."}, "notes": ["Sites are numbered by element in the order of the structure's list, and are given only where an element's atoms differ by 0.05 e or more.", "A Bader charge is not an oxidation state: in a salt it's usually smaller, and in an alloy it also counts how the atoms share the space.", "Our own script averages the atoms' charges, and gives any maximum of the density on a bond between two like atoms of a non-metal or metalloid to those atoms.", "The remaining notes are on the crystal's structure and ground state.", "In our tests on thirteen oxides of pentavalent V, the gap in r²SCAN was from 13% narrower than the measured one to 30% wider, and more often wider."], "values": {"mean_charges_e": {"Sr": 1.71, "V": 2.26, "O": -1.04}, "charges_of_unlike_sites_e": {"O1": -1.08, "O2": -0.99, "O3": -1.03, "O4": -0.97, "O5": -1.15}, "mean_basin_volumes_Å3": {"Sr": 17.1, "V": 7.6, "O": 16.3}}, "structure": {"cell": {"a": 8.253, "b": 12.369, "c": 7.64}, "sites": [["Sr", "2a", 0, 0, 0], ["Sr", "4h", 0, 0.1708, 0.5], ["V", "4k", 0.25, 0.25, 0.9222], ["V", "8l", 0.184, 0.4298, 0.2598], ["O", "4j", 0, 0.5, 0.239], ["O", "8l", 0.0865, 0.2373, 0.8015], ["O", "8l", 0.1604, 0.0105, 0.7002], ["O", "8l", 0.1786, 0.3425, 0.4202], ["O", "8l", 0.2435, 0.3702, 0.0547]], "relaxed_in": "r²SCAN", "starting_structure": "a guess, made by putting other elements into another crystal's structure, and relaxing or resizing it with learned potentials"}, "ground_state": {"method": "r²SCAN", "program": "our DFT code", "energy_above_hull_meV_per_atom": 0, "magnetic_order": "none"}, "run_times": {"this_property": ["Our DFT code, r²SCAN single point with Bader charges (27 atoms, 5×5×5 k-mesh): 26 s on 16 vCPUs (AMD EPYC)."]}}